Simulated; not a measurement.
{"series": "Pairs of Al on a site of Sn with a defect on a site of O in rutile SnO2, at the charge +1", "what_changes": "the partner", "about": "These values are gathered from the members' own records, and the series may have further members that aren't given here. A pair of members is compared in the methods that have both. The methods disagree on it if two put it in opposite orders, each by more than any stated margin, and it's otherwise too close to tell if one is within that margin. Signs are counted likewise. A percentage is null where the mean size is within the margin. Agreement between methods doesn't show that they're right.", "quantities": [{"quantity": "the relaxation volume with the Fermi level tied to the conduction band's edge, in Å³", "methods_and_checks": ["Plane-wave PAW DFT, from supercells' stresses, with each method on its own lattice. Against measurements, and as a share of their mean size, HSE06 missed the volumes of 12 dopants in Si, Ge, GaAs and diamond by 20% on average, the pressure shifts of 16 levels in Si, Ge, GaAs and InP by 19%, and the traceless dipoles of 6 defects in Si and diamond by 26%, with every clear sign right. Most of those levels' shifts are largely the band's own. No other host was checked, and so no oxide or nitride."], "members": [{"member": "F on a site of O", "HSE06": 2.9, "DD-r²SCAN": 2.9, "HSEsol": 2.5}, {"member": "a vacancy of O", "HSE06": 2.5, "DD-r²SCAN": 2.3, "r²SCAN": 1.9, "HSEsol": 2.3}], "agreement": {"margin": 0.7, "all methods": {"on_each_member's_sign": {"agree": 2, "disagree": 0}, "on_each_pair's_order": {"agree": 0, "disagree": 0, "too_close_to_tell": 1}}, "DD-r²SCAN against HSE06": {"on_each_member's_sign": {"agree": 2, "disagree": 0}, "on_each_pair's_order": {"agree": 0, "disagree": 0, "too_close_to_tell": 1}, "mean_difference": -0.1, "mean_absolute_difference_as_percent_of_the_mean_size": 3.7, "mean_absolute_difference_in_changes_between_members_as_percent_of_their_mean_size": null}, "HSEsol against HSE06": {"on_each_member's_sign": {"agree": 2, "disagree": 0}, "on_each_pair's_order": {"agree": 0, "disagree": 0, "too_close_to_tell": 1}, "mean_difference": -0.3, "mean_absolute_difference_as_percent_of_the_mean_size": 11.1, "mean_absolute_difference_in_changes_between_members_as_percent_of_their_mean_size": null}}}]}